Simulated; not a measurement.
{"reaction": "Ru(C2H5)Cp(CO) + Si(OH)(NH2)3 → RuH(OSi(NH2)3)(C2H5)Cp(CO)", "site": "Si(OH)(NH2)3 stands for a silanol on nitride. The surface is silicon nitride.", "fragment": "Ru(C2H5)Cp(CO) is a fragment of the precursor Ru(C2H5)Cp(CO)2, and the cost of making it is left out.", "what": "Oxidative addition. It breaks H–O, and makes Ru–H and Ru–O.", "abbreviations": {"Cp": "cyclopentadienyl, C5H5"}, "about": "In area-selective deposition, unwanted growth often starts at a few sites or flaws of the surface that should stay bare. This is one first reaction at such a site, of a precursor, a fragment of one, an inhibitor, a co-reactant or a by-product. The second reactant is a small molecule that stands for one site of a surface, and its other groups only cap the bonds that would go on into the solid. It's free in the gas, so it lacks the solid's stiffness, crowding and neighbouring sites, and a cap that bends round and binds can set a value or a trend. Each molecule is taken as a monomer, though some dimerise, as many of Al's do. The entropies and rates are those of two free molecules, so they don't give a chance of sticking to a surface. The reaction was listed by rule, so the same pair may react faster in another way, and its molecules may never have been made. A complex may be held by a cap, and needn't be the lowest. Formulas show which atoms were joined at the start, and no multiple bonds.", "method": {"program": "PySCF 2.15.1, in Gaussian basis sets with density fitting. Elements beyond Kr have scalar-relativistic core potentials, and lighter ones no relativity.", "search": "The learned potential OrbMol-v2 searched each molecule's shapes, conformers and spins. It sought the path from random guesses with the bonds half made, and by drawing the free molecules together, and followed each saddle down on both sides. Isomers of one complex are taken to interconvert freely.", "structures": "The lowest few forms of each molecule and the lowest path's saddles were relaxed in ωB97X-D3(BJ), in def2-TZVP with def2-SVP on C and H. So were that path's intermediates, and the reactants' complex and the deepest one where the potential binds them by over 34 kJ/mol, in one whole spin. That functional also gave the harmonic vibrations (by finite differences), the dipoles, the Mayer bond orders and the Hirshfeld charges, whose free atoms are spherical, spin-restricted Hartree–Fock ones.", "energies": "Single points on those structures in def2-TZVPD, with no counterpoise correction. ωB97M-V is the main method, and each molecule has the spin that is lowest in it. Open shells are unrestricted, and so is a singlet saddle, pair's complex or molecule with a partly filled d shell, where ωB97X-D3(BJ) finds that lower. Those states were tested for stability only in that functional, from which the others start. The d⁰ molecules of Cr, Ru and Os were tested too, unless a doubt says otherwise, but are taken as open shells only where all four functionals prefer that by 8 kJ/mol or more, since exact exchange favours it. Other singlet molecules are restricted and untested. r²SCAN has no exact exchange, and usually puts barriers too low. Spin–orbit coupling is left out, but for the levels of free O, OH and halogen atoms, which are from separate first-order PBE0 runs in our DFT code.", "thermal_terms": "Ideal gases at 1 bar, of rigid rotors with unscaled harmonic vibrations, each in one conformer. The entropy of modes under about 100 cm⁻¹ is damped by Grimme's formula. All the methods share these terms.", "rates": "Transition-state theory from the free reactants over each saddle, with Eckart's tunnelling. That is in series with their meeting, as hard spheres 5 Å across, and with the products' parting, by detailed balance with such a meeting (or for a single product, with its falling apart at kT/h). They're forward rates, in the limit of high pressure, with any complex in a steady state. An error of 10 kJ/mol changes one eightfold at 300 °C. The shared entropies' error can be tenfold too, and isn't in the spread."}, "known_errors": ["Against measurements on small molecules, ωB97M-V missed three of our five marks. Its reaction enthalpies are off by 7 kJ/mol on average (8%) in 27 cases with no transition metal, which passed, and by 20 (24%) in 14 with one, which missed. Its 16 rates of abstraction are off threefold on average, which passed. Its 12 other rates are off twentyfold, and their changes between like cases by 106%, which missed. The worst are its only two of transition metals: Ti(NMe2)4 with NH3 is ten million times too slow, for no known reason, and Fe(CO)4 with H2, which changes spin, 20,000 times too fast. Its 20 activation energies are off by 7 kJ/mol (42%), which missed. In that order CCSD(T), which lacks that Ti case, is off by 6%, 16%, elevenfold, eightfold and 21%. Four more cases have no calculated rate. Nearly all the rates are of silanes and germanes, and none is of Mo, W, Ru, Rh or Ir, nor of an exchange between centres, a silylation, an addition to an oxo or a transfer of O.", "In 47 random cases with a rate, most of them small, a separate search from other random starts gave one over ten times higher in 1 (2%), by 300,000 times, and over ten times lower in 2.", "DFT refines only the potential's lowest saddle for a stage, unless that fails. ", "No site's model was checked against a measurement on a surface. So a small difference between two sites may be chance."], "molecules": {"Ru(C2H5)Cp(CO)": {"spin": "singlet", "charges_e": ["Ru +0.29"], "dipole_D": 2.5, "symmetry_number": 1}, "Si(OH)(NH2)3": {"spin": "singlet", "reacting_bonds": ["H–O 0.96 Å, order 0.94"], "dipole_D": 1.44, "symmetry_number": 1}, "RuH(OSi(NH2)3)(C2H5)Cp(CO)": {"spin": "singlet", "reacting_bonds": ["Ru–H 1.57 Å, order 0.75", "Ru–O 2.04 Å, order 0.62"], "charges_e": ["Ru +0.45"], "dipole_D": 3.87, "symmetry_number": 1}}, "the_parted_bond_in_the_product": "H–O 2.26 Å, order 0.00", "reaction_enthalpy_at_298_K_kJ_mol": {"ωB97M-V": 51.5, "PW6B95-D3(BJ)": 54.7, "PBE0-D3(BJ)": 52.1, "r²SCAN-D4": 28.0, "range": "26.7 kJ/mol, 57% of their mean size", "signs": "agree"}, "of_which_zero_point_kJ_mol": 3.4, "reaction_entropy_at_298_K_J_mol_K": -191.3, "ωB97M-V_reaction_free_energy_at_1_bar_kJ_mol": {"100 °C": 123.8, "200 °C": 144.2, "300 °C": 164.6, "400 °C": 185.0}, "paths": [{"whole_spin": "singlet", "tries": 300, "path": "The lowest found. A lower one may exist.", "stages": [{"saddle_between": "the reactants' complex and the product, by descents on the potential, whose saddle is like this one", "imaginary_mode_cm-1": "1063i", "enthalpy_over_the_free_reactants_at_298_K_kJ_mol": {"ωB97M-V": 86.4, "PW6B95-D3(BJ)": 87.7, "PBE0-D3(BJ)": 83.2, "r²SCAN-D4": 61.4, "range": "26.3 kJ/mol, 33% of their mean size", "signs": "agree"}, "of_which_zero_point_kJ_mol": -3.6, "entropy_at_298_K_J_mol_K": -190.4, "parting": ["H–O 1.46 Å, order 0.21"], "forming": ["Ru–H 1.59 Å, order 0.64", "Ru–O 2.12 Å, order 0.45"], "charge_on_the_first_reactants_atoms_e": 0.22, "structure_Å": "Ru 0.00 0.00 0.00; C 0.34 1.22 -1.69; H 1.42 1.43 -1.70; H 0.14 0.56 -2.55; C -0.48 2.51 -1.81; H -1.56 2.31 -1.83; H -0.23 3.06 -2.73; H -0.29 3.19 -0.96; C -2.15 0.26 0.28; H -2.63 1.24 0.38; C -1.64 -0.55 1.35; H -1.63 -0.28 2.40; C -1.15 -1.76 0.79; H -0.69 -2.58 1.33; C -1.38 -1.71 -0.63; H -1.06 -2.46 -1.36; C -2.01 -0.49 -0.93; H -2.28 -0.15 -1.93; C 0.73 1.42 0.93; O 1.15 2.32 1.51; N 1.21 -2.25 -2.74; H 1.33 -3.04 -3.35; H 1.18 -1.39 -3.28; Si 2.15 -2.20 -1.28; N 3.86 -2.31 -1.35; H 4.40 -1.46 -1.40; H 4.32 -3.07 -1.83; N 1.65 -3.63 -0.47; H 0.74 -4.03 -0.55; H 2.20 -4.02 0.28; O 1.89 -0.75 -0.59; H 1.22 -0.74 0.71"}], "lowest_complexes_found": [{"what": "the reactants' complex", "enthalpy_over_the_free_reactants_at_298_K_kJ_mol": {"ωB97M-V": -57.7, "PW6B95-D3(BJ)": -53.6, "PBE0-D3(BJ)": -54.7, "r²SCAN-D4": -54.7, "range": "4.1 kJ/mol, 7% of their mean size", "signs": "agree"}, "entropy_at_298_K_J_mol_K": -192.5, "parting": ["H–O 0.97 Å, order 0.90"], "forming": ["Ru–H 2.88 Å, order 0.00", "Ru–O 3.51 Å, order 0.00"], "other_bonds_between_the_two": ["Ru–N 2.19 Å, order 0.44"], "charge_on_the_first_reactants_atoms_e": -0.17}]}], "rates": {"°C": [100, 200, 300, 400], "log10_rate_constant_cm3_per_molecule_and_s": {"ωB97M-V": [-28.3, -25.8, -24.1, -22.9], "PW6B95-D3(BJ)": [-28.4, -25.9, -24.2, -23.0], "PBE0-D3(BJ)": [-27.8, -25.4, -23.8, -22.6], "r²SCAN-D4": [-24.7, -23.0, -21.8, -20.9], "range": [3.7, 2.9, 2.4, 2.1]}, "ωB97M-V_log10_chance_per_collision": [-18.7, -16.2, -14.6, -13.5], "ωB97M-V_limited_at_300_°C_by": "a saddle", "ωB97M-V_tunnelling_factor_at_the_highest_saddle": [2.2, 1.6, 1.4, 1.3]}, "doubts": ["Some of these results are doubtful; see the notes after them."], "notes_on_the_results": {"doubts": ["In ωB97X-D3(BJ) RuH(OSi(NH2)3)(C2H5)Cp(CO) has a singlet form at least 83 kJ/mol lower, in which a new C–H bond has formed and a ligand has left the Ru, so it may not last."]}, "run_times": ["search over shapes, conformers and spins, with the learned potential OrbMol-v2, 2 runs (12 to 20 atoms): 25 to 138 s each on 4 vCPUs (AMD EPYC, Intel Xeon).", "ωB97X-D3(BJ) relaxations and vibrations, and single points in four functionals, in PySCF, 2 runs (12 to 20 atoms): 212 to 1,433 s each on 8 vCPUs (AMD EPYC).", "search over shapes, conformers and spins, with the learned potential OrbMol-v2 (32 atoms): 276 s on 16 vCPUs (AMD EPYC).", "ωB97X-D3(BJ) relaxations and vibrations, and single points in four functionals, in PySCF (32 atoms): 5,786 s on 32 vCPUs (AMD EPYC).", "search for a reaction's path, with the learned potential OrbMol-v2, 3 runs (32 atoms): 1,145 to 2,430 s each on 16 vCPUs (AMD EPYC, Intel Xeon).", "ωB97X-D3(BJ) saddle search and vibrations, and single points in four functionals, in PySCF (32 atoms): 3,742 s on 32 vCPUs (AMD EPYC).", "ωB97X-D3(BJ) relaxation of a complex, its vibrations, and single points in four functionals, in PySCF (32 atoms): 5,032 s on 32 vCPUs (AMD EPYC)."]}